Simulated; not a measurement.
{"material": "perovskite CaTiO₃ with 4 Na for Ca and 4 Ta for Ti in 8 formula units, with its cations in a quasi-random order, stress-free", "wanted": "its energy against competing phases", "series": ["perovskite ATiO₃ with 4 Na for A and 4 Ta for Ti in 8 formula units, with its cations in a quasi-random order, stress-free: A changes", "perovskite CaTiO₃ with 4 M for Ca and 4 Ta for Ti in 8 formula units, with its cations in a quasi-random order, stress-free: M changes", "perovskite CaTiO₃ with n times 1 Na for Ca and 1 Ta for Ti, with its cations in a quasi-random order, stress-free: the share changes", "perovskite CaTiO₃ with 4 Na for Ca and 4 M for Ti in 8 formula units, with its cations in a quasi-random order, stress-free: M changes", "perovskite CaTiO₃ with 4 Na for Ca in 8 formula units, made neutral, with its cations in a quasi-random order, stress-free: what makes it neutral changes"], "method": "Plane-wave PAW DFT in VASP 6.6.1 (a patched build, r10), at 0 K and without spin, in a neutral periodic cell, Ca₄Na₄Ti₄Ta₄O₂₄. It has a cutoff of 600 eV, mostly the GW potentials, a correction for Pulay stress, and 8 k-points, moved a quarter of a step off Γ. Its cations' order is the one in that cell whose pair correlations are nearest to a random alloy's. The learned potential PET-MAD searched for distortions from 34 shaken starts, and PBEsol relaxed its lowest 3 minima and went on from the lowest. As the cell repeats, its added Na and Ta atoms form an endless network of sites under 4 Å apart. Each functional relaxed the atoms and the lattice itself, and went on downhill wherever a vibration at Γ was unstable, alone or with a strain, whose stiffness was taken from the learned potential. So only distortions with this cell's period were tried. Each other phase has its own search and relaxations, in a cell and on a k-mesh of its own. HSE06's energies are for the r²SCAN+rVV10 structures, as PBEsol's on a fine k-mesh plus the hybrid's change from it on a coarse one.", "definitions": "A formula unit is that of the undoped host, CaTiO₃, with its share of any added or missing atoms. Energies have no zero-point or thermal part, and no surfaces. A cell's framework is the bonds of the cations on Ti's sites, up to 1.3 times each one's mean length. The cell counts as its phase while it keeps most of the ideal framework's bonds, gains few others, and keeps roughly its shape, so it may be tilted, distorted, or rebuilt around a dopant. Coordinations are Hoppe's effective ones. Other compounds of these elements, which weren't tried, may lie lower.", "known_errors": ["These energies have no check against measurements for such oxides.", "In four cases, finer k-meshes moved these energies by up to 1.5 meV per formula unit (6% of that difference), and HSE06's by up to 4 meV (1% of that one).", "A doped cell is one arrangement, and not an average over them. So the arrangement, and the cell's shape, can decide the sign of a change, and of a trend with the share.", "The learned potential slightly favours polar forms. Of the first 135 cells that were searched again from another seed, two ended lower, by 1 and 4 meV per formula unit. "], "a_formula_unit_could_split_into": {"perovskite CaTiO₃": 0.5, "perovskite NaTaO₃": 0.5}, "its energy over the compounds into which it could split, in meV per formula unit": {"r²SCAN+rVV10": 59.5, "PBEsol": 56.1, "LDA": 60.1, "HSE06": 50.9, "methods_agree_on_the_sign": "yes"}, "each_phase_in_r²SCAN+rVV10": {"perovskite": {"space_group": "P1", "a_b_c_A": [3.847, 3.853, 3.835], "volume_per_formula_unit_A3": 56.82, "mean_bond_A_and_coordination": {"Ca": [2.463, 7.8], "Na": [2.529, 7.7], "Ti": [1.949, 5.7], "Ta": [1.976, 6.0]}, "framework's_bonds": {"ideal": 48, "lost": 0, "new": 0}, "largest_shift_from_an_ideal_site_A": 0.53, "HSE06_gap_eV": 4.09}, "perovskite CaTiO₃": {"space_group": "Pnma", "a_b_c_A": [3.813, 3.813, 3.802], "volume_per_formula_unit_A3": 55.25, "mean_bond_A_and_coordination": {"Ca": [2.462, 7.7], "Ti": [1.953, 6.0]}, "framework's_bonds": {"ideal": 24, "lost": 0, "new": 0}, "largest_shift_from_an_ideal_site_A": 0.44, "HSE06_gap_eV": 3.97}, "perovskite NaTaO₃": {"space_group": "Pnma", "a_b_c_A": [3.866, 3.866, 3.871], "volume_per_formula_unit_A3": 57.84, "mean_bond_A_and_coordination": {"Na": [2.517, 7.7], "Ta": [1.979, 6.0]}, "framework's_bonds": {"ideal": 24, "lost": 0, "new": 0}, "largest_shift_from_an_ideal_site_A": 0.43, "HSE06_gap_eV": 4.28}}, "run_times": ["a search with the learned potential PET-MAD, 3 runs (20 to 40 atoms): 93 to 147 s each on 16 vCPUs (AMD EPYC, Intel Xeon).", "PBEsol relaxation in VASP, 4 runs (40 atoms): 364 to 482 s each on 32 vCPUs (AMD EPYC, Intel Xeon).", "PBEsol forces on displaced atoms in VASP, 13 runs (40 atoms): 985 to 1,915 s each on 32 vCPUs (AMD EPYC, Intel Xeon).", "r²SCAN+rVV10 relaxation in VASP, 2 runs (40 atoms): 1,214 to 1,720 s each on 32 vCPUs (Intel Xeon).", "PBEsol permittivity and Born charges by perturbation theory in VASP, 2 runs (40 atoms): 1,272 to 1,926 s each on 32 vCPUs (AMD EPYC).", "r²SCAN+rVV10 forces on displaced atoms in VASP, 11 runs (40 atoms): 861 to 1,524 s each on 32 vCPUs (AMD EPYC, Intel Xeon).", "r²SCAN+rVV10 forces on a crystal that slides across the grid in VASP, 9 runs (20 to 40 atoms): 260 to 2,688 s each on 16 vCPUs (AMD EPYC, Intel Xeon).", "r²SCAN+rVV10 relaxation under constant forces in VASP, 8 runs (40 atoms): 722 to 1,629 s each on 32 vCPUs (AMD EPYC, Intel Xeon).", "r²SCAN+rVV10 levels on a fine mesh in VASP (40 atoms): 789 s on 32 vCPUs (AMD EPYC).", "PBEsol relaxation under constant forces in VASP, 2 runs (40 atoms): 319 to 442 s each on 32 vCPUs (Intel Xeon).", "PBEsol levels on a fine mesh in VASP, 2 runs (40 atoms): 365 to 612 s each on 32 vCPUs (AMD EPYC, Intel Xeon).", "LDA relaxation in VASP, 2 runs (40 atoms): 385 to 1,211 s each on 32 vCPUs (AMD EPYC).", "LDA forces on displaced atoms in VASP, 10 runs (40 atoms): 142 to 1,344 s each on 32 vCPUs (AMD EPYC, Intel Xeon).", "LDA permittivity and Born charges by perturbation theory in VASP (40 atoms): 910 s on 32 vCPUs (AMD EPYC).", "LDA relaxation under constant forces in VASP, 2 runs (40 atoms): 276 to 387 s each on 32 vCPUs (AMD EPYC, Intel Xeon).", "LDA levels on a fine mesh in VASP (40 atoms): 387 s on 32 vCPUs (Intel Xeon).", "HSE06 single point in VASP, 3 runs (20 to 40 atoms): 455 to 3,315 s each on 32 vCPUs (AMD EPYC, Intel Xeon).", "dielectric-dependent hybrid single point in VASP (40 atoms): 1,061 s on 32 vCPUs (Intel Xeon).", "PBEsol relaxation in VASP, 5 runs (20 atoms): 74 to 219 s each on 16 vCPUs (AMD EPYC, Intel Xeon).", "PBEsol forces on displaced atoms in VASP, 4 runs (20 atoms): 404 to 636 s each on 16 vCPUs (AMD EPYC, Intel Xeon).", "r²SCAN+rVV10 relaxation in VASP, 2 runs (20 atoms): 630 to 1,005 s each on 16 vCPUs (AMD EPYC).", "PBEsol permittivity and Born charges by perturbation theory in VASP, 2 runs (20 atoms): 524 to 872 s each on 16 vCPUs (AMD EPYC).", "r²SCAN+rVV10 forces on displaced atoms in VASP, 6 runs (20 atoms): 498 to 1,066 s each on 16 vCPUs (AMD EPYC, Intel Xeon).", "LDA relaxation in VASP, 2 runs (20 atoms): 141 to 160 s each on 16 vCPUs (AMD EPYC).", "LDA forces on displaced atoms in VASP, 3 runs (20 atoms): 151 to 623 s each on 16 vCPUs (AMD EPYC).", "PBEsol levels on a fine mesh in VASP, 2 runs (20 atoms): 107 to 158 s each on 16 vCPUs (AMD EPYC, Intel Xeon)."]}